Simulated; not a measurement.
{"formula": "CaPt2Ga5", "space_group": "Immm", "property": "plasma frequency and Fermi velocity", "method": {"name": "r²SCAN", "program": "The DFT code and BoltzTraP2 26.3.1", "known_error": "In our tests on 28 metals, its plasma frequencies missed the measured ones by 13% in the median and were mostly too high, most of all in the magnets Fe and FeSn, at 1.7 and 2.6 times the measured."}, "notes": ["BoltzTraP2 interpolated the bands from 268 irreducible k-points. The sums over the Fermi surface are at 300 K, without spin–orbit coupling. The plasma frequency is Drude's, unscreened. All electrons are taken to have one mean free path λ, which isn't calculated. Correlations that make electrons heavier are left out."], "structure": {"cell": {"a": 3.976, "b": 7.389, "c": 9.894}, "sites": [["Ca", "2a", 0, 0, 0], ["Pt", "4j", 0.5, 0, 0.2556], ["Ga", "2d", 0.5, 0, 0.5], ["Ga", "8l", 0, 0.1955, 0.3549]], "relaxed_in": "r²SCAN", "starting_structure": "a guess, made by putting other elements into a known structure and scaling its cell"}, "values": {"plasma_frequency_eV": 5.18, "rms_fermi_velocity_1e5_m_per_s": 8.76, "resistivity_times_mean_free_path_1e-16_ohm_m2": 17.0, "lowest_plasma_frequency_eV": 4.6, "highest_plasma_frequency_eV": 5.69, "resistivity_times_mean_free_path_along_best_axis_1e-16_ohm_m2": 13.9, "resistivity_times_mean_free_path_along_worst_axis_1e-16_ohm_m2": 21.6}, "ground_state": {"method": "r²SCAN", "program": "dft", "energy_above_hull_meV_per_atom": 48, "magnetic_order": "none"}, "notes_on_the_results": {"notes": ["The plasma frequency is 5.69 eV along a, 5.20 along c and 4.60 along b, with a root mean square of 5.18. On their own k-mesh, these sums have 0.24 states per eV and atom at the Fermi level.", "The resistivity times λ is 13.9 × 10⁻¹⁶ Ω m² along a, 17.2 along c and 21.6 along b, with a harmonic mean of 17.0."]}, "run_times": {"this_property": ["r²SCAN single point with band energies (8 atoms, 288 k-points, bands at 98 k-points): 23 s on 4 vCPUs (AMD EPYC).", "r²SCAN single point with band energies, 2 runs (8 atoms, 288 k-points): 9 s (bands at 268 k-points) and 12 s (bands at 320 k-points) on 16 vCPUs (AMD EPYC).", "BoltzTraP2, band interpolation and Boltzmann transport, 2 runs (8 atoms, 4 bands): 11 s (98 irreducible k-points) and 11 s (268 irreducible k-points) on 4 vCPUs (Intel Xeon).", "Together these used 8.6 vCPU-minutes."]}}